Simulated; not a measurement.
{"formula": "Cm2SiO4(CO3)", "space_group": "P-1", "property": "magnetic ground state among collinear orders", "method": {"name": "r²SCAN", "program": "dft", "known_error": "On compounds of Ce, Yb and the actinides in our tests, it told rightly whether a magnet has a net moment or is an antiferromagnet in 29 of 41, and gave moments to 30 of 43 that have no magnetic order."}, "notes": ["The moments are spins alone, and a site's is that within a sphere whose radius is about 0.4 of its atom's shortest bond.", "A label such as Cm1 counts that element's sites, in the structure's order.", "The values with spin–orbit coupling rest on a further run, with no atom moved and the spins started along c. All the others leave it out.", "Nearly all the compounds of Cm from which the hull is built are copies of like elements' compounds, so a missing competing phase is likelier than usual.", "The gap in r²SCAN is typically 20 to 30% too narrow, by our tests.", "With spin–orbit coupling a gap in r²SCAN is usually too narrow, so it needn't be nearer the real one than the gap without."], "caution": "Some of these results are doubtful; see the notes after them.", "values": {"magnetic_order": "antiferromagnetic", "kind_of_order_is_decided_in_this_method": true, "net_moment_μB_per_formula_unit": 0.0, "site_moments_μB": {"Cm1": [6.45, -6.45], "Cm2": [6.47, -6.47]}, "with_spin_orbit": {"sizes_of_spin_moments_μB": {"Cm": 6.29}}, "without_it_on_the_same_k_points": {"sizes_of_spin_moments_μB": {"Cm": 6.46}}, "list_of_orders": [{"order": "the ground state's order (spins opposed in all of the Cm2–Cm2 pairs at 3.58 Å, all of the Cm1–Cm1 pairs at 3.80 Å, all of the Cm1–Cm2 pairs at 3.83 Å, all at 3.90 Å and all of the Cm2–Cm2 pairs at 3.93 Å)", "energy_meV_per_magnetic_atom": -8.7}, {"order": "spins opposed in all of the Cm2–Cm2 pairs at 3.58 Å, all of the Cm1–Cm1 pairs at 3.80 Å, all of the Cm1–Cm2 pairs at 3.83 Å, all at 3.90 Å and none of the Cm2–Cm2 pairs at 3.93 Å", "energy_meV_per_magnetic_atom": -8.0}, {"order": "spins opposed in all of the Cm2–Cm2 pairs at 3.58 Å, none of the Cm1–Cm1 pairs at 3.80 Å, all of the Cm1–Cm2 pairs at 3.83 Å, all at 3.90 Å and all of the Cm2–Cm2 pairs at 3.93 Å", "energy_meV_per_magnetic_atom": -7.4}, {"order": "parallel spins", "energy_meV_per_magnetic_atom": 0}]}, "structure": {"cell": {"a": 6.616, "b": 6.666, "c": 6.86, "alpha": 94.15, "beta": 117.44, "gamma": 91.56}, "sites": [["Cm", "2i", 0.2195, 0.3591, 0.2944], ["Cm", "2i", 0.247, 0.0945, 0.7939], ["Si", "2i", 0.2487, 0.8499, 0.2703], ["C", "2i", 0.317, 0.5947, 0.7668], ["O", "2i", -0.0071, 0.2728, 0.9073], ["O", "2i", 0.174, 0.7249, 0.7528], ["O", "2i", 0.1661, 0.0213, 0.4012], ["O", "2i", 0.238, 0.4185, 0.6611], ["O", "2i", 0.4007, 0.6867, 0.4298], ["O", "2i", 0.3759, 0.9679, 0.1534], ["O", "2i", 0.4682, 0.3624, 0.1194]], "relaxed_in": "r²SCAN", "starting_structure": "a guess, made by putting other elements into another crystal's structure, with its cell estimated from like compounds, by learned potentials and a fit to DFT's volumes"}, "ground_state": {"method": "r²SCAN", "program": "dft", "energy_above_hull_meV_per_atom": 0}, "notes_on_the_results": {"notes": ["By their coarse meshes of k-points, the list's energies can be several meV off.", "Spins are opposed in all of the Cm2–Cm2 pairs at 3.58 Å and in all of the Cm1–Cm1 pairs at 3.80 Å. The spins form alternating (001) layers, 3.0 Å apart.", "This is the lowest state found from 34 collinear starts. The list's distances and energies, per Cm, are from rougher runs with fewer k-points, on the structure relaxed from parallel spins. With the full k-points, and relaxed only where that promised a gain, this state lies 8.7 meV per Cm below parallel spins. Relaxing this order promised next to no gain, so its structure is the one to which the parallel start relaxed. The list leaves out further states, from −7.0 up."]}}